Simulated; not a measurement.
{"material": "Fd-3m HfW₂(110) on Cmce BaSiN₂(010)", "family": "metals on semiconductors and insulators", "design": {"substrate": "BaSiN2", "film": "HfW2", "fit": 1}, "method": "One abrupt interface between two stoichiometric slabs in vacuum, at 0 K, with the film strained to the substrate. Indices are on the axes of each space group's standard setting. Each crystal was relaxed beforehand in r²SCAN+rVV10 in VASP. The learned potential PET-MAD ranked its faces and endings, and with D3 chose the arrangement, and but for magnetic metals and some other magnets set the film's thinning and inner displacements and each slab's far face, which DFT holds as they are. r²SCAN+rVV10 in our DFT code (PAW, 480 eV, dipole correction) relaxed up to 6 Å on each side of the interface, and the same atoms of each slab alone, for up to three pairs of endings. The values are those of the pair with the highest work of separation less the cost of its two cuts, which is the potential's less what the bare slabs gain in DFT. Band edges are those of the unstrained bulk crystals in HSE06, plus any spin–orbit shift from r²SCAN in VASP, lined up by the atoms' potentials in each slab's middle, and followed to the interface along any field there.", "check_against_measurements": {"summary": "The barriers were compared with published measurements on 249 pairs, whatever face was measured and with a pair's two barriers related by its measured gap, and were 0.45 eV off for electrons and 0.53 for holes (root mean square), with the largest misses on wide gaps. Their differences between two substrates under one metal beat predicting none, though for electrons only narrowly without the gaps of over 5 eV, but those between two metals on one substrate didn't: they were 0.44 eV off against 0.38, though 70% of those measured at 0.2 eV or more had the right sign. The works were compared with those of 62 pairs, mostly from liquid drops on ceramics or glass and then raised by 28% (the median by which the solid metals' calculated surface energies exceed their liquids' measured surface tensions), and were 0.76 J/m² too high on average, most of all on nitrides, SiC and diamond, and their differences were worse than predicting none (1.04 against 0.54 J/m²). The dipole is unchecked. Where two metals' barriers were calculated to differ by 0.65 eV or more, the measured difference was typically a third of that, so a ranking of metals is the calculation's, and may not hold in real contacts. The 25 electron barriers that were calculated at 0.6 eV or less, with 1.5 eV or more for holes, were 0.5 eV too low on average. About a fifth of the library was added after this comparison: most of its magnets, ordered alloys and semimetals, every crystal of over 24 atoms, and those with Pr, Nd or a noble gas. Eleven electron barriers with those metals, seven of them Cr's, were then 0.77 eV off, or 0.43 without Cr on BN, which was 2.2 eV too low. Three more were stopped unfinished.", "properties": {"electron barrier": {"bar": "missed, with an error in a change of substrate of 0.63 eV, against a bar of 0.40 and 1.31 for predicting no change", "least_change_taken_as_resolved": "0.65 eV"}, "hole barrier": {"bar": "missed, with an error in a change of substrate of 0.80 eV, against a bar of 0.40 and 1.71 for predicting no change", "least_change_taken_as_resolved": "0.8 eV"}}, "failed": {"a barrier's change between two metals on one substrate": "an error of 0.44 eV, against a bar of 0.40 and 0.38 for predicting no change", "work of separation": "an error in a change of 1.04 J/m², against a bar of 0.45 and 0.54 for predicting no change"}}, "known_limit": "Against measurements of liquid metals on crystals with a gap, this method's works of separation did worse than predicting no change. They are those of ideal, clean faces, and can be many times the measured ones, above all on diamond, SiC and nitrides. Our DFT code often warns that a k-mesh, which is shifted off Γ, lacks the crystal's symmetry. For 107 bulk crystals with that warning, the HSE06 gaps were within 0.1 eV of VASP's. Its effect on the slabs is untested.", "warnings": ["Nothing tests how far the two crystals would react in time, or whether this interface could be grown. Other faces, endings or oxygen contents can give very different values."], "caution": "Some of these results are doubtful; see the notes after them.", "substrate": {"formula": "BaSiN2", "space_group": "Cmce", "lattice_lengths_A": [5.599, 11.371, 7.574], "face": "(010)", "cells_in_the_ending": 1, "outer_planes_before_relaxing": "Ba₂, N₄ at 0.7 Å, Si₂ at 1.3 Å, Si₂ at 2.4 Å", "on_the_relaxed_bare_face": "each element's outermost atom lies at a depth of 0.0 Å for Ba, 0.6 Å for N and 1.2 Å for Si", "hse06_gap_eV": 4.14, "r2scan_rvv10_gap_without_spin_orbit_coupling_eV": 3.4, "spin_orbit_coupling_included": true, "bare_ionisation_energy_eV": 2.33, "bare_electron_affinity_eV": -1.81}, "film": {"formula": "HfW2", "space_group": "Fd-3m", "lattice_lengths_A": [7.558, 7.558, 7.558], "face": "(110)", "cells_in_the_ending": 1, "outer_planes_before_relaxing": "Hf₂W₂, W₂ at 1.3 Å, Hf₂W₂ at 2.7 Å", "on_the_relaxed_bare_face": "each element's outermost atom lies at a depth of 0.0 Å for W and 0.1 Å for Hf", "note": "The lattice lengths are the unstrained crystal's, and the bare levels the strained film's.", "bare_work_function_eV": 4.14}, "fit": "1 cell of HfW₂(110) on 1 of BaSiN₂(010), with [1-10] along [100], in 42.4 Å² and 94 atoms; the film is strained by +4.8% and +0.2% in the plane and −1.2% along its normal", "values": {"electron_barrier_eV": 0.91, "hole_barrier_eV": 3.23, "work_of_separation_J_per_m2": 1.83, "shortest_distance_across_A": 2.23, "interface_dipole_eV": 5.04}, "standard_errors": {"electron_barrier_eV": 0.18, "hole_barrier_eV": 0.18, "interface_dipole_eV": 0.18}, "definitions": {"electron_barrier_eV": "The substrate's conduction edge less the Fermi level.", "hole_barrier_eV": "The Fermi level less the substrate's valence edge.", "work_of_separation_J_per_m2": "The energy to part the interface into two relaxed slabs, with the film still strained.", "shortest_distance_across_A": "The shortest distance between an atom of the substrate and one of the film.", "interface_dipole_eV": "How far joining raises the film's levels against the substrate's, from where a common vacuum level puts them.", "standard_errors": "Rough allowances for tied endings, a field in a slab, charge in r²SCAN's bands or a semimetal's gap on the k-mesh. They aren't statistical, and leave out the method's own error."}, "search": ["the learned potential PET-MAD, with D3's dispersion, relaxed 30 placings of 3 pairs of endings, and has a work of separation of 2.07 J/m² for this one", "BaSiN₂ ends, before relaxing and in one cell of its face, in Ba₂, N₄ at 0.7 Å, Si₂ at 1.3 Å, Si₂ at 2.4 Å", "HfW₂ ends, before relaxing and in one cell of its face, in Hf₂W₂, W₂ at 1.3 Å, Hf₂W₂ at 2.7 Å"], "other_endings": ["in the same DFT with HfW₂ ending in W₂, Hf₂W₂ at 1.3 Å, W₂ at 2.7 Å, which ranks 0.17 J/m² behind: electron barrier 1.72 eV, hole barrier 2.42 eV, dipole +3.81 eV and work of separation 1.68 J/m², with a bare work function of 3.72 eV for HfW₂ and W–N nearest across (its joined cell's furthest atom, of N, moved 0.25 Å; less sure, for a field in a slab and states deep in a bare slab's gap)", "in the same DFT with HfW₂ ending in W, Hf₂W₂ at 1.3 Å, W₂ at 2.7 Å (the cut goes through a plane of W₂, and leaves it partly filled, with W), which ranks 0.52 J/m² behind: electron barrier 2.56 eV, hole barrier 1.58 eV, dipole +3.35 eV and work of separation 1.30 J/m², with a bare work function of 4.10 eV for HfW₂ and W–N nearest across (its joined cell's furthest atom, of N, moved 0.31 Å; less sure, for a field in a slab and states deep in a bare slab's gap)"], "bonding": "shortest distance across 2.23 Å (W–N, the film's atom first); contacts within 1.17 times their covalent radii and 0.7 Å of both atoms' shortest: W–N 4.7 per nm² at 2.23 Å, Hf–N 4.7 per nm² at 2.35–2.36 Å, W–Ba 4.7 per nm² at 3.32 Å", "structure": {"cell_A": [[5.599, 0.0, 0.0], [0.0, 7.574, 0.0], [0.0, 0.0, 48.0]], "symbols": "Ba Ba N N N N Si Si Si Si N N N N Ba Ba Ba Ba N N N N Si Si Si Si N N N N Ba Ba Ba Ba N N N N Si Si Si Si N N N N Ba Ba Ba Ba N N N N Si Si Si Si N N N N Ba Ba W W Hf Hf W W W W Hf Hf W W W W Hf Hf W W W W Hf Hf W W W W Hf Hf W W", "substrate_atoms": 64, "positions_from_the_learned_potential_A": [[2.8, 0.37, 7.0], [0.0, 3.43, 6.99], [2.8, 3.13, 7.71], [5.6, 0.67, 7.71], [1.4, 5.69, 7.8], [4.2, 5.69, 7.79], [2.8, 4.82, 8.28], [0.0, 6.56, 8.27], [2.8, 2.72, 9.44], [0.0, 1.09, 9.44], [4.2, 1.9, 10.0], [1.4, 1.9, 10.0], [2.8, 4.39, 10.01], [0.0, 6.99, 10.01], [2.8, 7.06, 10.73], [0.0, 4.32, 10.73], [0.0, 0.49, 12.68], [2.8, 3.3, 12.68], [0.0, 3.18, 13.39], [2.8, 0.61, 13.39], [4.2, 5.68, 13.44], [1.4, 5.68, 13.44], [0.0, 4.85, 13.99], [2.8, 6.51, 13.99], [5.6, 2.72, 15.11], [2.8, 1.06, 15.11], [1.4, 1.89, 15.65], [4.2, 1.89, 15.65], [0.0, 4.4, 15.7], [2.8, 6.96, 15.7], [5.6, 7.08, 16.42], [2.8, 4.28, 16.42], [2.8, 0.49, 18.36], [0.0, 3.3, 18.36], [2.8, 3.18, 19.08], [0.0, 0.61, 19.08], [1.4, 5.68, 19.13], [4.2, 5.68, 19.13], [2.8, 4.85, 19.67], [0.0, 6.51, 19.67], [2.8, 2.72, 20.79], [5.6, 1.06, 20.79], [4.2, 1.89, 21.34], [1.4, 1.89, 21.34], [2.8, 4.4, 21.39], [0.0, 6.96, 21.39], [2.8, 7.08, 22.1], [5.6, 4.28, 22.1], [5.59, 0.52, 23.93], [2.8, 3.24, 23.93], [5.59, 3.12, 24.9], [2.79, 0.64, 24.9], [4.19, 5.67, 24.83], [1.39, 5.67, 24.83], [5.59, 4.81, 25.35], [2.79, 6.52, 25.35], [5.59, 2.73, 26.64], [2.79, 1.03, 26.64], [1.39, 1.88, 27.19], [4.19, 1.88, 27.19], [5.59, 4.43, 27.12], [2.79, 6.9, 27.12], [5.59, 7.12, 27.24], [2.79, 4.22, 27.24], [0.0, 7.5, 41.01], [2.8, 3.85, 41.0], [0.0, 4.72, 39.79], [2.8, 6.62, 39.79], [4.2, 1.88, 39.93], [1.4, 1.88, 39.94], [2.8, 3.8, 38.56], [0.0, 7.55, 38.56], [2.8, 0.94, 37.26], [5.6, 2.83, 37.26], [1.4, 5.67, 37.2], [4.2, 5.67, 37.2], [0.0, 7.56, 35.9], [2.8, 3.78, 35.9], [0.0, 4.72, 34.58], [2.8, 6.62, 34.58], [4.2, 1.88, 34.58], [1.4, 1.88, 34.58], [2.8, 3.78, 33.25], [5.6, 7.56, 33.25], [2.8, 0.96, 31.98], [5.6, 2.8, 31.98], [1.4, 5.67, 31.89], [4.2, 5.67, 31.89], [0.0, 7.55, 30.55], [2.8, 3.78, 30.55], [5.59, 4.53, 29.43], [2.79, 6.8, 29.43], [4.2, 1.88, 29.37], [1.39, 1.89, 29.37]], "relaxed_positions_A": [[2.8, 0.37, 7.0], [0.0, 3.43, 6.99], [2.8, 3.13, 7.71], [5.6, 0.67, 7.71], [1.4, 5.69, 7.8], [4.2, 5.69, 7.79], [2.8, 4.82, 8.28], [0.0, 6.56, 8.27], [2.8, 2.72, 9.44], [0.0, 1.09, 9.44], [4.2, 1.9, 10.0], [1.4, 1.9, 10.0], [2.8, 4.39, 10.01], [0.0, 6.99, 10.01], [2.8, 7.06, 10.73], [0.0, 4.32, 10.73], [0.0, 0.49, 12.68], [2.8, 3.3, 12.68], [0.0, 3.18, 13.39], [2.8, 0.61, 13.39], [4.2, 5.68, 13.44], [1.4, 5.68, 13.44], [0.0, 4.85, 13.99], [2.8, 6.51, 13.99], [5.6, 2.72, 15.11], [2.8, 1.06, 15.11], [1.4, 1.89, 15.65], [4.2, 1.89, 15.65], [0.0, 4.4, 15.7], [2.8, 6.96, 15.7], [5.6, 7.08, 16.42], [2.8, 4.28, 16.42], [2.8, 0.49, 18.36], [0.0, 3.3, 18.36], [2.8, 3.18, 19.08], [0.0, 0.61, 19.08], [1.4, 5.68, 19.13], [4.2, 5.68, 19.13], [2.8, 4.85, 19.67], [0.0, 6.51, 19.67], [2.8, 2.72, 20.79], [5.6, 1.06, 20.79], [4.2, 1.89, 21.34], [1.4, 1.89, 21.34], [2.8, 4.4, 21.39], [0.0, 6.96, 21.39], [2.8, 7.08, 22.1], [5.6, 4.28, 22.1], [5.6, 0.52, 24.01], [2.8, 3.26, 24.01], [5.6, 3.14, 24.89], [2.8, 0.63, 24.88], [4.2, 5.67, 24.8], [1.4, 5.67, 24.8], [5.6, 4.83, 25.36], [2.8, 6.52, 25.36], [5.6, 2.75, 26.66], [2.8, 1.02, 26.66], [1.4, 1.89, 27.16], [4.2, 1.89, 27.16], [5.6, 4.45, 27.12], [2.8, 6.9, 27.12], [5.6, 7.14, 27.29], [2.8, 4.21, 27.29], [-0.0, 7.5, 41.03], [2.8, 3.85, 41.02], [-0.0, 4.72, 39.81], [2.8, 6.62, 39.81], [4.2, 1.88, 39.95], [1.4, 1.88, 39.96], [2.8, 3.8, 38.58], [-0.0, 7.55, 38.58], [2.8, 0.94, 37.29], [5.6, 2.83, 37.29], [1.4, 5.67, 37.22], [4.2, 5.67, 37.22], [-0.0, 7.57, 35.92], [2.8, 3.78, 35.92], [-0.0, 4.72, 34.6], [2.8, 6.62, 34.6], [4.2, 1.88, 34.6], [1.4, 1.88, 34.6], [2.8, 3.78, 33.28], [5.6, 7.56, 33.28], [2.8, 0.95, 32.01], [5.6, 2.82, 32.01], [1.4, 5.67, 31.97], [4.2, 5.67, 31.97], [-0.0, 7.57, 30.59], [2.8, 3.77, 30.58], [5.6, 4.59, 29.47], [2.8, 6.75, 29.47], [4.2, 1.89, 29.4], [1.39, 1.89, 29.4]], "largest_force_eV_per_A": 0.051}, "notes_on_the_results": {"warnings": ["The slab of BaSiN₂ carries a field, by which its levels are put 1.18 eV lower at the interface than in its middle. The values are less sure for that.", "Alone, the slab of BaSiN₂ has states deep in its gap, as a face that isn't fully reconstructed does. Its bare levels, the dipole and the work may therefore be far from a real surface's, and so may the line-up where the crystals hardly bond."]}, "run_times": ["structure search with the learned potential PET-MAD and D3 (94 atoms): 206 s on 16 vCPUs (AMD EPYC).", "r²SCAN+rVV10 potentials and edges of a bulk crystal in our DFT code (16 atoms): 5 s on 16 vCPUs (AMD EPYC).", "HSE06 band edges of a bulk crystal in our DFT code (16 atoms): 11 s on 16 vCPUs (Intel Xeon).", "r²SCAN+rVV10 relaxation of a slab in our DFT code, 3 runs (94 atoms): 3,086 to 4,739 s each on 16 vCPUs (Intel Xeon).", "r²SCAN+rVV10 single point of a slab in our DFT code, 3 runs (94 atoms): 727 to 2,172 s each on 16 vCPUs (AMD EPYC, Intel Xeon).", "r²SCAN+rVV10 relaxation of a slab in our DFT code, 4 runs (30 to 64 atoms): 35 to 98 s each on 16 vCPUs (AMD EPYC, Intel Xeon).", "r²SCAN+rVV10 single point of a slab in our DFT code, 4 runs (30 to 64 atoms): 38 to 56 s each on 16 vCPUs (AMD EPYC, Intel Xeon)."]}